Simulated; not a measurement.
{"formula": "Rb2LiZnF6", "space_group": "R-3m", "property": "Bader charges", "method": {"name": "r²SCAN, with Bader's analysis of the density", "program": "our DFT code", "known_error": "In our tests on over 100 crystals, our DFT code's and VASP's mean charges of an element differed by 0.01 e in the median, and by about 0.3 e at most, in perchlorates, where our DFT code's match a calculation with all the electrons."}, "notes": ["Sites are numbered by element in the order of the structure's list, and are given only where an element's atoms differ by 0.05 e or more.", "A Bader charge is not an oxidation state: in a salt it's usually smaller, and in an alloy it also counts how the atoms share the space.", "Our own script averages the atoms' charges, and gives any maximum of the density on a bond between two like atoms of a non-metal or metalloid to those atoms.", "Electrons between the atoms, as in an electride, count as an atom's unless the density has a maximum there.", "The remaining notes are on the crystal's structure and ground state.", "Without a U, r²SCAN can turn an insulating oxide or halide with moments into a metal.", "r²SCAN can give a metal moments that are too large, or that the real one lacks, and can choose the wrong order."], "caution": "The crystal's structure or ground state is in some doubt; see the notes after the results.", "values": {"mean_charges_e": {"Rb": 0.91, "Li": 0.92, "Zn": 1.69, "F": -0.74}, "charges_of_unlike_sites_e": {"F1": -0.71, "F2": -0.76}, "mean_basin_volumes_Å3": {"Rb": 22.8, "Li": 3.1, "Zn": 7.3, "F": 14.1}}, "structure": {"cell": {"a": 5.835, "c": 28.654}, "sites": [["Rb", "6c", 0, 0, 0.1256], ["Rb", "6c", 0, 0, 0.287], ["Li", "6c", 0, 0, 0.4047], ["Zn", "3a", 0, 0, 0], ["Zn", "3b", 0, 0, 0.5], ["F", "18h", 0.1499, 0.8501, 0.4589], ["F", "18h", 0.1607, 0.8393, 0.039]], "relaxed_in": "r²SCAN", "starting_structure": "a guess, made by putting other elements into another crystal's structure, and relaxing or resizing it with learned potentials"}, "ground_state": {"method": "r²SCAN", "program": "our DFT code", "energy_above_hull_meV_per_atom": 7, "magnetic_order": "ferromagnetic", "kind_of_order_is_decided_in_this_method": false}, "notes_on_the_results": {"notes": ["The remaining notes are on the crystal's structure and ground state.", "The magnetic order is undecided, since the lowest states are too close to rank with confidence.", "The Zn ions lie on a symmetry axis and, by a rough count from the net moment, may have their d level partly filled. Uniform strains that split it led to no clearly lower state, but no run started from a Jahn–Teller distortion that alternates from ion to ion. So r²SCAN could have missed a gap that needs such a distortion, or an order of the orbitals or charges."]}, "run_times": {"this_property": ["Our DFT code, r²SCAN single point with Bader charges (20 atoms, 392 k-points, spin-polarised): 31 s on 16 vCPUs (AMD EPYC)."]}}